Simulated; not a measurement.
{"title": "A radical breaks one of a surface atom's bonds (the etchant: Br; the surface: Ge(111), with one Br on each top Ge atom; the site: 1; the bond: to *Ge (a back bond); the atom's end groups: Br₂; the atom's bonds to the solid: 2; the atom that the radical attacks: the reacting one; the earlier steps: 1 × Br₂)", "sort": "a radical breaks one of a surface atom's bonds", "series": [{"series": "A radical breaks one of a surface atom's bonds (the surface: Ge(111), with one Br on each top Ge atom; the site: 1; the bond: to *Ge (a back bond); the atom's end groups: Br₂; the atom's bonds to the solid: 2; the atom that the radical attacks: the reacting one; the earlier steps: 1 × Br₂)", "what_changes": "the etchant", "here": "Br"}, {"series": "A radical breaks one of a surface atom's bonds (the etchant: Br; the atom's end groups: Br₂; the atom's bonds to the solid: 2; the atom that the radical attacks: the reacting one; the earlier steps: 1 × Br₂; the kind of bond: one to the solid)", "what_changes": "the surface and its site", "here": "Ge(111), with one Br on each top Ge atom; site 1; (*Ge)₂GeBr₂; bond to *Ge (a back bond)"}, {"series": "A radical breaks one of a surface atom's bonds (the etchant: Br; the surface: Ge(111), with one Br on each top Ge atom; the site: 1; the atom's end groups at first: Br; the atom that the radical attacks: the reacting one; the kind of bond: one to the solid; the earlier steps' gas: Br₂)", "what_changes": "the number of earlier steps on that atom", "here": "1, (*Ge)₂GeBr₂, bond to *Ge (a back bond)"}, {"series": "A radical breaks one of a surface atom's bonds (the etchant: X; the surface: Ge(111), with one X on each top Ge atom; the site: 1; the bond: to *Ge (a back bond); the atom's end groups: X₂; the atom's bonds to the solid: 2; the atom that the radical attacks: the reacting one; the earlier steps: 1 × X₂)", "what_changes": "the halogen X", "here": "Br"}], "method": "The structures were to be converged with r²SCAN+rVV10 on a slab, in VASP 6.6.1, after any search for them with a learned potential.", "no_result": "The step wasn't searched, since the product of the earlier step (*Ge)₃GeBr + Br₂(g) → (*Ge)₂GeBr₂ + *GeBr rearranged as it relaxed. ", "run_times": ["r²SCAN+rVV10 relaxation in VASP, with the learned potential PET-MAD choosing the steps (72 atoms): 897 s on 16 vCPUs (AMD EPYC).", "r²SCAN+rVV10 single point in VASP, after a rough start in RPBE, 7 runs (72 to 74 atoms): 338 to 2,973 s each on 32 vCPUs (AMD EPYC, Intel Xeon).", "search for the lowest product with the learned potential PET-MAD and D3(BJ), 2 runs (74 atoms): 270 to 329 s each on 16 vCPUs (AMD EPYC).", "r²SCAN+rVV10 relaxation in VASP, with the learned potential PET-MAD choosing the steps, 7 runs (72 to 74 atoms): 693 to 3,640 s each on 32 vCPUs (AMD EPYC, Intel Xeon).", "r²SCAN+rVV10 relaxation of a molecule in VASP, with the learned potential PET-MAD choosing the steps (2 atoms): 223 s on 8 vCPUs (AMD EPYC).", "r²SCAN+rVV10 single point of a molecule in VASP, after a rough start in RPBE (2 atoms): 199 s on 8 vCPUs (AMD EPYC)."]}